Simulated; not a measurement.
{"formula": "Ca8AuAs5", "space_group": "I-4", "property": "effective masses", "method": {"name": "r²SCAN+rVV10 without spin–orbit coupling or phonons, as the bare bands' conductivity masses, averaged over each edge's carriers at 300 K", "program": "The DFT code and BoltzTraP2 26.3.1", "known_error": "In our tests against HSE06 with spin–orbit coupling, r²SCAN's mean masses were 8% off for the electrons of 12 semiconductors and 13% off for the holes of nine, which were mostly too light."}, "notes": ["A carrier's mass is the harmonic mean over directions.", "The distance to the next band is the least at one k-point, among the states within 0.1 eV of the edge.", "Spin–orbit coupling on its heavy atoms can change the masses markedly.", "Coordinates of k are in the reciprocal axes of the conventional cell.", "The remaining notes are on the crystal's structure and ground state.", "The gap in r²SCAN+rVV10 is typically 20 to 30% too narrow, by our tests.", "With spin–orbit coupling a gap in r²SCAN+rVV10 is usually too narrow, so it needn't be nearer the real one than the gap without."], "structure": {"cell": {"a": 8.938, "c": 8.854}, "sites": [["Ca", "8g", 0.0729, 0.3324, 0.9462], ["Ca", "8g", 0.072, 0.1877, 0.3161], ["Au", "2a", 0, 0, 0], ["As", "2c", 0, 0.5, 0.25], ["As", "8g", 0.1342, 0.2514, 0.6315]], "relaxed_in": "r²SCAN+rVV10", "starting_structure": "a guess, made by putting other elements into another crystal's structure, and relaxing or resizing it with learned potentials"}, "values": {"electron_mass_mₑ": 1.9, "electron_masses_by_direction_mₑ": {"in the ab plane": 1.7, "along c": 2.8}, "electron_density_of_states_mass_mₑ": 7.1, "effective_density_of_conduction_states_at_300_K_per_cm3": 4.8e+20, "conduction_bottom_at": "near k = (0.54, 0.04, 0.28)", "distance_to_the_next_conduction_band_eV": 0.17, "hole_mass_mₑ": 1.3, "hole_masses_by_direction_mₑ": {"in the ab plane": 1.2, "along c": 1.3}, "hole_density_of_states_mass_mₑ": 3.0, "effective_density_of_valence_states_at_300_K_per_cm3": 1.3e+20, "valence_top_at": "near k = (0.05, 0.19, 0)", "distance_to_the_next_valence_band_eV": 0.0}, "ground_state": {"method": "r²SCAN+rVV10", "program": "dft", "energy_above_hull_meV_per_atom": 0, "magnetic_order": "none"}, "notes_on_the_results": {"notes": ["The valence band comes within 0.02 eV of its top at Γ too."]}, "run_times": {"this_property": ["r²SCAN+rVV10 single point with band energies, 6 runs (14 atoms, 3×3×3 k-mesh): from 9 s (bands at 42 k-points) to 47 s (bands at 320 k-points) on 16 vCPUs (AMD EPYC), summing to 2.8 min.", "r²SCAN+rVV10 single point with band energies (14 atoms, 3×3×3 k-mesh, bands at 2 k-points): 13 s on 4 vCPUs (AMD EPYC).", "BoltzTraP2, band interpolation and Boltzmann transport (14 atoms, 7 bands, 522 irreducible k-points): 15 s on 4 vCPUs (Intel Xeon).", "Together these used 47 vCPU-minutes."]}}